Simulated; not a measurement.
{"formula": "Y5Ru4Si14", "space_group": "P2_1/c", "property": "Bader charges", "method": {"name": "r²SCAN, with Bader's analysis of the density", "program": "our DFT code", "known_error": "In our tests on over 100 crystals, our DFT code's and VASP's mean charges of an element differed by 0.01 e in the median, and by about 0.3 e at most, in perchlorates, where our DFT code's match a calculation with all the electrons."}, "notes": ["Sites are numbered by element in the order of the structure's list, and are given only where an element's atoms differ by 0.05 e or more.", "A Bader charge is not an oxidation state: in a salt it's usually smaller, and in an alloy it also counts how the atoms share the space.", "Our own script averages the atoms' charges, and gives any maximum of the density on a bond between two like atoms of a non-metal or metalloid to those atoms.", "Electrons between the atoms, as in an electride, count as an atom's unless the density has a maximum there."], "structure": {"cell": {"a": 12.815, "b": 8.011, "c": 7.899, "beta": 98.51}, "sites": [["Y", "2a", 0, 0, 0], ["Y", "4e", 0.3617, 0.2448, 0.3426], ["Y", "4e", 0.3627, 0.7484, 0.3364], ["Ru", "4e", -0.0005, 0.1259, 0.6292], ["Ru", "4e", 0.2525, 0.5, 0.5603], ["Si", "4e", -0.0003, 0.1665, 0.3354], ["Si", "4e", 0.1763, 0.2219, 0.5492], ["Si", "4e", 0.1767, 0.7216, 0.0367], ["Si", "4e", 0.1767, 0.0065, 0.7628], ["Si", "4e", 0.1767, 0.5061, 0.8217], ["Si", "4e", 0.4395, 0.5006, 0.6057], ["Si", "4e", 0.4494, 0.0004, 0.6152]], "relaxed_in": "r²SCAN", "starting_structure": "a guess, made by putting other elements into another crystal's structure, and relaxing or resizing it with learned potentials"}, "values": {"mean_charges_e": {"Y": 1.71, "Ru": -1.2, "Si": -0.27}, "charges_of_unlike_sites_e": {"Y1": 1.75, "Y2": 1.7, "Y3": 1.69, "Ru1": -1.07, "Ru2": -1.33, "Si1": 0.39, "Si2": -0.15, "Si3": -0.14, "Si4": -0.08, "Si5": -0.11, "Si6": -0.69, "Si7": -1.09}, "mean_basin_volumes_Å3": {"Y": 14.8, "Ru": 19.2, "Si": 17.9}}, "ground_state": {"method": "r²SCAN", "program": "our DFT code", "energy_above_hull_meV_per_atom": 0, "magnetic_order": "none"}, "run_times": {"this_property": ["Our DFT code, r²SCAN single point with Bader charges (46 atoms, 108 k-points): 94 s on 16 vCPUs (Intel Xeon)."]}}